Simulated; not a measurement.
{"series": "Local modes of Ge_Si–N_Si in silicon, by charge", "what_changes": "the charge", "about": "These values are gathered from the members' own records, and the series may have further members that aren't given here. A pair of members is compared in the methods that have both. The methods disagree on it if two put it in opposite orders, each by more than any stated margin, and it's otherwise too close to tell if one is within that margin. Signs are counted likewise. A percentage is null where the mean size is within the margin. Agreement between methods doesn't show that they're right.", "quantities": [{"quantity": "the harmonic wavenumber of the highest local vibrational mode of the defect's light atoms and their neighbours, in cm⁻¹", "methods_and_checks": ["Plane-wave PAW DFT in VASP, by finite displacements, in cells of 64 to 224 sites. Each method relaxes the defect itself, on one fixed lattice. A mode counts as local only outside the host's phonon bands, so a defect with none may still vibrate faster than one whose mode lies in a gap between them. Another method's value is for the mode that is highest in r²SCAN, though it may not be that method's own highest. It's r²SCAN's value times their ratio, which may be from a smaller cell or fewer k-points. A small v is a vacancy. For modes of heavier atoms, r²SCAN passed a check against 45 measured lines in semiconductors, with none in an oxide. It found no mode for one. Its harmonic values of the rest were 2.0% off on average and 9% at worst, and its changes between defects in one host were 8% off, with the right sign in 269 of the 270 that were over 3%. HSE06 was about 2% off, and PBEsol and RPBE 3 to 4% too low."], "members": [{"member": "-1", "note": "In r²SCAN it lies 32% above the host's phonon bands. The light atom with the largest share is N (78%), which is nearest to Si at 1.83 Å and Si at 1.83 Å.", "r²SCAN": 683.0, "HSE06": 706.0, "PBEsol": 681.0, "RPBE": 669.0}, {"member": "0", "note": "In r²SCAN it lies 26% above the host's phonon bands. The light atom with the largest share is N (78%), which is nearest to Si at 1.85 Å and Si at 1.85 Å.", "r²SCAN": 654.0, "HSE06": 677.0, "PBEsol": 642.0, "RPBE": 627.0}, {"member": "+1", "note": "In r²SCAN it lies 1% above the host's phonon bands. The light atom with the largest share is N (38%), which is nearest to Si at 1.96 Å and Si at 1.96 Å. It's sensitive to the cell's size.", "r²SCAN": 525.0, "PBEsol": 515.0, "RPBE": 519.0}], "agreement": {"margin": 10.0, "all methods": {"on_each_member's_sign": {"agree": 3, "disagree": 0}, "on_each_pair's_order": {"agree": 3, "disagree": 0}}, "PBEsol against r²SCAN": {"on_each_member's_sign": {"agree": 3, "disagree": 0}, "on_each_pair's_order": {"agree": 3, "disagree": 0}, "mean_difference": -8.0, "mean_absolute_difference_as_percent_of_the_mean_size": 1.3, "mean_absolute_difference_in_changes_between_members_as_percent_of_their_mean_size": 6.3}, "RPBE against r²SCAN": {"on_each_member's_sign": {"agree": 3, "disagree": 0}, "on_each_pair's_order": {"agree": 3, "disagree": 0}, "mean_difference": -15.7, "mean_absolute_difference_as_percent_of_the_mean_size": 2.5, "mean_absolute_difference_in_changes_between_members_as_percent_of_their_mean_size": 13.3}, "HSE06 against r²SCAN": {"on_each_member's_sign": {"agree": 2, "disagree": 0}, "on_each_pair's_order": {"agree": 1, "disagree": 0}, "mean_difference": 23.0, "mean_absolute_difference_as_percent_of_the_mean_size": 3.4, "mean_absolute_difference_in_changes_between_members_as_percent_of_their_mean_size": 0.0}}}]}